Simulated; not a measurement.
{"series": "Single impacts of Ar at 25 eV on hydroxylated monoclinic HfO₂(-111), with 2.3 terminal OH and 2.3 bridging OH per nm², along the normal", "what_changes": "the aim", "about": "These values are gathered from the members' own records, and the series may have further members that aren't given here. A pair of members is compared in the methods that have both. The methods disagree on it if two put it in opposite orders, each by more than any stated margin, and it's otherwise too close to tell if one is within that margin. Signs are counted likewise. A percentage is null where the mean size is within the margin. Agreement between methods doesn't show that they're right.", "quantities": [{"quantity": "the share of its energy that the projectile takes away, in %", "methods_and_checks": ["Each value is from one trajectory of a neutral atom into a slab at rest, by Born–Oppenheimer dynamics in VASP in the functional that is named. It hasn't been checked against measurements. The periodic cells are small, which can change what leaves and the damage. Such cells were tested against much larger ones with Ar, on a learned potential. Where either cell lost an atom off its top, both lost as many in about 70%. The counts of broken bonds differed by 28% of their mean. Bonds are judged by distance."], "members": [{"member": "a point 0.1 Å from the highest Hf atom", "note": "In r²SCAN: The Ar is reflected, and keeps 10.84 eV (43.4% of its energy). Nothing else leaves within 541 fs. No bond is left broken or new. Its own record lists a doubt.", "r²SCAN": 43.4}, {"member": "point 1 of an evenly scattered sequence", "note": "In r²SCAN: The Ar is reflected, and keeps 2.92 eV (11.7% of its energy). Nothing else leaves within 543 fs. Once relaxed, atoms of the slab that have moved by over 1 Å: 1 O and 2 H (the deepest began 0.3 Å beneath the host's top). The furthest move is 2.25 Å. Bonds between its remaining atoms that are broken: none. New ones: 1 Hf–O (2.34 Å). That is only a rearrangement, within 0.2 eV of the untouched slab's energy. Its own record lists a doubt.", "r²SCAN": 11.7}]}, {"quantity": "the projectile's greatest depth beneath the host's highest atom, in Å", "methods_and_checks": ["Each value is from one trajectory of a neutral atom into a slab at rest, by Born–Oppenheimer dynamics in VASP in the functional that is named. It hasn't been checked against measurements."], "members": [{"member": "a point 0.1 Å from the highest Hf atom", "note": "Its own record lists a doubt.", "r²SCAN": 0.21}, {"member": "point 1 of an evenly scattered sequence", "note": "Its own record lists a doubt.", "r²SCAN": 1.16}]}, {"quantity": "the greatest kinetic energy of any of the slab's atoms, in eV", "methods_and_checks": ["Each value is from one trajectory of a neutral atom into a slab at rest, by Born–Oppenheimer dynamics in VASP in the functional that is named. It hasn't been checked against measurements."], "members": [{"member": "a point 0.1 Å from the highest Hf atom", "note": "Its own record lists a doubt.", "r²SCAN": 11.18}, {"member": "point 1 of an evenly scattered sequence", "note": "Its own record lists a doubt.", "r²SCAN": 6.76}]}, {"quantity": "the potential energy at the step with the greatest force on the projectile, in eV", "methods_and_checks": ["Single points in VASP on structures from one r²SCAN trajectory for each member, counted from the slab at rest and the projectile far away. All the methods share those structures, and what an impact leaves is partly chance, so their agreement doesn't make a jump between members a trend. No such energy has been checked against a measurement."], "members": [{"member": "a point 0.1 Å from the highest Hf atom", "note": "Its own record lists a doubt.", "r²SCAN": 20.35, "r²SCAN+rVV10": 20.16, "PBEsol": 19.6, "RPBE": 21.22}, {"member": "point 1 of an evenly scattered sequence", "note": "Its own record lists a doubt.", "r²SCAN": 13.21, "r²SCAN+rVV10": 12.97, "PBEsol": 12.38, "RPBE": 14.11, "HSE06": 13.24}], "agreement": {"margin": 0.2, "all methods": {"on_each_member's_sign": {"agree": 2, "disagree": 0}, "on_each_pair's_order": {"agree": 1, "disagree": 0}}, "r²SCAN+rVV10 against r²SCAN": {"on_each_member's_sign": {"agree": 2, "disagree": 0}, "on_each_pair's_order": {"agree": 1, "disagree": 0}, "mean_difference": -0.215, "mean_absolute_difference_as_percent_of_the_mean_size": 1.3, "mean_absolute_difference_in_changes_between_members_as_percent_of_their_mean_size": 0.7}, "PBEsol against r²SCAN": {"on_each_member's_sign": {"agree": 2, "disagree": 0}, "on_each_pair's_order": {"agree": 1, "disagree": 0}, "mean_difference": -0.79, "mean_absolute_difference_as_percent_of_the_mean_size": 4.7, "mean_absolute_difference_in_changes_between_members_as_percent_of_their_mean_size": 1.1}, "RPBE against r²SCAN": {"on_each_member's_sign": {"agree": 2, "disagree": 0}, "on_each_pair's_order": {"agree": 1, "disagree": 0}, "mean_difference": 0.885, "mean_absolute_difference_as_percent_of_the_mean_size": 5.3, "mean_absolute_difference_in_changes_between_members_as_percent_of_their_mean_size": 0.4}}}]}